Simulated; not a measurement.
{"subject": "Diffusion of Cl along the Σ11 (113)[1-10] symmetric tilt boundary of Ir (fcc)", "series": ["Solutes and the host's own atoms diffusing along the Σ11 (113)[1-10] symmetric tilt boundary of Ir (fcc), in which the moving element changes", "Diffusion of Cl along grain boundaries of Ir (fcc), in which the boundary changes", "Diffusion of Cl along the Σ11 (113)[1-10] symmetric tilt boundary of metals, in which the host changes"], "method": "Plane-wave PAW r²SCAN, at a cutoff of 570 eV, with no spin–orbit coupling, zero-point energy, tunnelling or entropy. The periodic cell has 154 sites and one defect, 9.0 Å from its images. Its size is fixed, as are the atoms at its second boundary, 12.9 Å away. The perfect crystal's cell has 108 sites, and meshes that are about as dense. A learned potential proposed the defect's forms and the hops between them, some of several atoms at once, within about 4.5 Å of the boundary. An optimiser of ours then relaxed on r²SCAN's forces the forms that might be lowest, and the forms and saddles of the lowest routes, aiming at 0.03 eV/Å, on 4 k-points and with a Gaussian smearing of 0.25 eV. Those runs had no spin. It passed by those of the host's hops that the potential, corrected by the case's DFT results, put about 0.3 eV or more under their route's top. Hops in which atoms pass from site to site in a ring round the cell were left out. Each relaxed hop was traced from end to end, in steps that move no atom by more than about 1 Å, so a short one may have no points but its ends and its top. No frequencies were calculated. Each energy is a single point on 28 k-points, with a search for lower electronic states, extrapolated from a smearing of 0.15 eV. There the program solves a few k-points and interpolates to the rest, and the search's trials take a coarser mesh. The other methods are such single points on r²SCAN's deciding structures, on 28 k-points, scaled to their own volume of Ir: PBEsol (390 eV, lengths × 0.9959) and RPBE (390 eV, lengths × 1.011). Lengths, charges and moments are r²SCAN's. A route is a chain of hops that carries Cl on without end, at least partly along the named direction, and its migration barrier is its highest point over that defect's lowest form. A guest and its vacancy or extra atom travel together, within about half the cell's width, so routes on which they part are left out. Each activation energy counts from the lowest state in its own cell, so where the boundary binds the mover it can have a higher one than the crystal and still carry more. An activation energy adds the cost of forming that defect from the lowest state of Cl in the same cell, with the host's atoms taken from or given to the perfect crystal.", "known_errors": "In random cases without a gap, a second search, twice as hard and on another potential, changed the easiest direction's value by 0.03 eV on average (2% of the mean value), and by over 0.1 eV in 4 of 32, and the other direction's by 0.02 eV on average (1% of the mean value), and by over 0.1 eV in 3 of 32. In tests, mostly of metals' grain boundaries, a new search in a cell of about twice the area changed the easiest direction's value by 0.15 eV on average (8% of the mean value), and by over 0.1 eV in 7 of 12, and the other direction's by 0.13 eV on average (6% of the mean value), and by over 0.1 eV in 3 of 11. One ordered boundary or interface at 0 K isn't a real one, which is more disordered and has many routes.", "lab_check": "This sort missed its lab check, of activation energies in metals. Differences between guests in one metal were off by 0.41 eV, or 148% of their measured size. Differences between metals' self-diffusion were off by 0.50 eV, or 54% of their measured size. Most guests' measurements are of the triple product, which includes segregation, and were compared with the route's top over the guest in the perfect crystal. The median of three of our higher-energy boundaries stood for a polycrystal. Each was taken in its easiest direction, though a real polycrystal needs the harder ones too.", "clean_boundary": {"method": "r²SCAN", "crystal": "fcc", "sigma": 11, "disorientation_deg": 50.48, "energy_J_m2": 0.605, "excess_volume_A": 0.13, "work_of_separation_J_m2": 5.66, "roomiest_hole_radius_A": 2.08, "roomiest_hole_radius_in_the_bulk_A": 1.92, "repeat_in_coincidence_cells": 1, "found_by": "A search of 2,755 trials on interatomic potentials, ranked by the learned PET-MAD, varied the grains' slide, the boundary's number of atoms and its repeat, at the crystal's composition. r²SCAN relaxed the lowest candidates, and this is the lowest of those that ended soundly, or the simplest that ties with it."}, "in_the_perfect_crystal": [{"defect": "Cl on a site", "searched": {"PET-MAD": {"starts": 5, "forms": 1}, "r²SCAN": {"forms": 1}}, "forms": [{"form": "A", "Cl": {"neighbours_A": {"Ir": [2.34, 2.34, 2.34]}, "next_atom_beyond_those_A": 2.84, "Voronoi_volume_A3": 14.7, "from_the_nearest_Ir_site_A": 0.6, "Bader_charge_e": -0.31}, "over_the_lowest_form_eV": {"r²SCAN": 0.0}}], "lowest_form_over_the_lowest_state_of_Cl_here_eV": {"r²SCAN": 0.2, "PBEsol": 0.0, "RPBE": 0.1}}, {"defect": "Cl in place of Ir, with one Ir vacancy", "searched": {"PET-MAD": {"starts": 26, "forms": 10, "paths": 221}, "r²SCAN": {"forms": 2, "paths": 1, "further_tops_looked_at": 5}}, "forms": [{"form": "A", "Cl": {"neighbours_A": {"Ir": [2.4, 2.4, 2.4, 2.4]}, "next_atom_beyond_those_A": 3.08, "Voronoi_volume_A3": 17.7, "from_the_nearest_Ir_site_A": 1.36, "Bader_charge_e": -0.37}, "emptiest_Ir_site_before_it_was_emptied": {"neighbours_A": {"Ir": [2.72, 2.72, 2.72, 2.72, 2.72, 2.72, 2.72, 2.72, 2.72, 2.72, 2.72, 2.72]}, "next_atom_beyond_those_A": 3.84, "Voronoi_volume_A3": 14.2}, "nearest_atom_to_that_site_now_A": 1.36, "Cl_to_that_A": 1.36, "over_the_lowest_form_eV": {"r²SCAN": 0.0}}, {"form": "B", "Cl": {"neighbours_A": {"Ir": [2.32, 2.35, 2.37]}, "next_atom_beyond_those_A": 2.79, "Voronoi_volume_A3": 14.8, "from_the_nearest_Ir_site_A": 0.63, "Bader_charge_e": -0.32}, "emptiest_Ir_site_before_it_was_emptied": {"neighbours_A": {"Ir": [2.72, 2.72, 2.72, 2.72, 2.72, 2.72, 2.72, 2.72, 2.72, 2.72, 2.72, 2.72]}, "next_atom_beyond_those_A": 3.84, "Voronoi_volume_A3": 14.2}, "nearest_atom_to_that_site_now_A": 2.52, "Cl_to_that_A": 4.37, "over_the_lowest_form_eV": {"r²SCAN": 1.72}}], "lowest_form_over_the_lowest_state_of_Cl_here_eV": {"r²SCAN": 0.0, "PBEsol": 0.2, "RPBE": 0.0}, "main_hops": [{"hop": 1, "between_forms": ["A", "B"], "atoms_that_move_A": [["Ir", 2.63], ["Cl", 1.42]], "Cl_at_the_top": {"neighbours_A": {"Ir": [2.35, 2.39, 2.46, 2.46, 2.53]}, "next_atom_beyond_those_A": 3.03, "Voronoi_volume_A3": 16.0, "Bader_charge_e": -0.35}, "top_over_its_two_ends_eV": {"r²SCAN": [3.19, 1.47]}, "top_over_the_lowest_form_eV": {"r²SCAN": 3.19}}], "lowest_route_in_any_direction": {"hops_in_a_repeat": 6, "repeat_A": 2.72, "highest_hop": 1, "migration_barrier_eV": {"r²SCAN": 3.19, "PBEsol": 3.26, "RPBE": 2.98}}}, {"defect": "Cl as an interstitial, or on a site beside an interstitial Ir atom", "not_calculated": "The learned potential put this defect's forms, and any routes that it found, over 1 eV above another's."}], "at_the_boundary": [{"defect": "Cl on a site", "searched": {"PET-MAD": {"starts": 20, "forms": 6}, "r²SCAN": {"forms": 2}}, "forms": [{"form": "A", "Cl": {"height_A": 0.87, "neighbours_A": {"Ir": [2.27, 2.32]}, "next_atom_beyond_those_A": 2.65, "Voronoi_volume_A3": 15.7, "from_the_nearest_Ir_site_A": 0.63, "Bader_charge_e": -0.33}, "over_the_lowest_form_eV": {"r²SCAN": 0.0}}], "lowest_form_over_the_lowest_state_of_Cl_here_eV": {"r²SCAN": 0.01, "PBEsol": 0.0, "RPBE": 0.0}}, {"defect": "Cl in place of Ir, with one Ir vacancy", "searched": {"PET-MAD": {"starts": 103, "forms": 75, "paths": 420}, "r²SCAN": {"forms": 10, "paths": 8, "further_tops_looked_at": 13}}, "forms": [{"form": "A", "Cl": {"height_A": 0.66, "neighbours_A": {"Ir": [2.34, 2.34, 2.39]}, "next_atom_beyond_those_A": 3.05, "Voronoi_volume_A3": 18.9, "from_the_nearest_Ir_site_A": 1.27, "Bader_charge_e": -0.37}, "emptiest_Ir_site_before_it_was_emptied": {"height_A": 1.29, "neighbours_A": {"Ir": [2.58, 2.67, 2.67, 2.67, 2.67, 2.68, 2.72, 2.72, 2.76, 2.76, 2.8]}, "next_atom_beyond_those_A": 3.75, "Voronoi_volume_A3": 14.6}, "nearest_atom_to_that_site_now_A": 1.53, "Cl_to_that_A": 1.53, "over_the_lowest_form_eV": {"r²SCAN": 0.0}}, {"form": "B", "Cl": {"height_A": 0.0, "neighbours_A": {"Ir": [2.45, 2.54, 2.54]}, "next_atom_beyond_those_A": 3.02, "Voronoi_volume_A3": 19.1, "from_the_nearest_Ir_site_A": 1.29, "Bader_charge_e": -0.34}, "emptiest_Ir_site_before_it_was_emptied": {"height_A": 1.29, "neighbours_A": {"Ir": [2.58, 2.67, 2.67, 2.67, 2.67, 2.68, 2.72, 2.72, 2.76, 2.76, 2.8]}, "next_atom_beyond_those_A": 3.75, "Voronoi_volume_A3": 14.6}, "nearest_atom_to_that_site_now_A": 1.29, "Cl_to_that_A": 1.29, "over_the_lowest_form_eV": {"r²SCAN": 0.0}}, {"form": "C", "Cl": {"height_A": 0.69, "neighbours_A": {"Ir": [2.29, 2.38, 2.42, 2.53]}, "next_atom_beyond_those_A": 3.02, "Voronoi_volume_A3": 18.2, "from_the_nearest_Ir_site_A": 1.24, "Bader_charge_e": -0.37}, "emptiest_Ir_site_before_it_was_emptied": {"height_A": 0.0, "neighbours_A": {"Ir": [2.72, 2.72, 2.74, 2.74, 2.74, 2.74, 2.76, 2.76, 2.76, 2.76, 2.8, 2.8]}, "next_atom_beyond_those_A": 3.9, "Voronoi_volume_A3": 15.0}, "nearest_atom_to_that_site_now_A": 1.52, "Cl_to_that_A": 1.52, "over_the_lowest_form_eV": {"r²SCAN": 0.52}}, {"form": "D", "Cl": {"height_A": 1.7, "neighbours_A": {"Ir": [2.42, 2.42, 2.44, 2.45]}, "next_atom_beyond_those_A": 3.0, "Voronoi_volume_A3": 17.8, "from_the_nearest_Ir_site_A": 1.14, "Bader_charge_e": -0.36}, "emptiest_Ir_site_before_it_was_emptied": {"height_A": 2.34, "neighbours_A": {"Ir": [2.67, 2.67, 2.68, 2.72, 2.72, 2.74, 2.74, 2.74, 2.74, 2.74, 2.75, 2.75]}, "next_atom_beyond_those_A": 3.82, "Voronoi_volume_A3": 14.3}, "nearest_atom_to_that_site_now_A": 1.54, "Cl_to_that_A": 1.54, "over_the_lowest_form_eV": {"r²SCAN": 0.88}}, {"form": "E", "Cl": {"height_A": 0.78, "neighbours_A": {"Ir": [2.23, 2.35, 2.36, 2.59, 2.8]}, "next_atom_beyond_those_A": 2.99, "Voronoi_volume_A3": 15.5, "from_the_nearest_Ir_site_A": 0.78, "Bader_charge_e": -0.34}, "emptiest_Ir_site_before_it_was_emptied": {"height_A": 1.29, "neighbours_A": {"Ir": [2.58, 2.67, 2.67, 2.67, 2.67, 2.68, 2.72, 2.72, 2.76, 2.76, 2.8]}, "next_atom_beyond_those_A": 3.75, "Voronoi_volume_A3": 14.6}, "nearest_atom_to_that_site_now_A": 2.5, "Cl_to_that_A": 3.09, "over_the_lowest_form_eV": {"r²SCAN": 1.43}}], "lowest_form_over_the_lowest_state_of_Cl_here_eV": {"r²SCAN": 0.0, "PBEsol": 0.26, "RPBE": 0.0}, "main_hops": [{"hop": 1, "between_forms": ["E", "E"], "atoms_that_move_A": [["Cl", 2.39]], "Cl_at_the_top": {"height_A": 0.0, "neighbours_A": {"Ir": [2.14, 2.14, 2.19]}, "next_atom_beyond_those_A": 3.08, "Voronoi_volume_A3": 17.9, "Bader_charge_e": -0.36}, "top_over_its_two_ends_eV": {"r²SCAN": [0.58, 0.58]}, "top_over_the_lowest_form_eV": {"r²SCAN": 2.02}}, {"hop": 2, "between_forms": ["E", "B"], "atoms_that_move_A": [["Ir", 2.72], ["Cl", 0.95]], "Cl_at_the_top": {"height_A": 0.7, "neighbours_A": {"Ir": [2.27, 2.33, 2.39]}, "next_atom_beyond_those_A": 2.78, "Voronoi_volume_A3": 15.6, "Bader_charge_e": -0.34}, "top_over_its_two_ends_eV": {"r²SCAN": [0.97, 2.4]}, "top_over_the_lowest_form_eV": {"r²SCAN": 2.4}}, {"hop": 3, "between_forms": ["D", "C"], "atoms_that_move_A": [["Ir", 2.82], ["Cl", 1.21]], "Cl_at_the_top": {"height_A": 0.83, "neighbours_A": {"Ir": [2.25, 2.27, 2.31]}, "next_atom_beyond_those_A": 2.86, "Voronoi_volume_A3": 16.3, "Bader_charge_e": -0.35}, "top_over_its_two_ends_eV": {"r²SCAN": [2.35, 2.72]}, "top_over_the_lowest_form_eV": {"r²SCAN": 3.24}}], "lowest_route_along_[1-10]": {"hops_in_a_repeat": 3, "repeat_A": {"[1-10]": 2.72, "[33-2]": 0.0}, "highest_hop": 2, "migration_barrier_eV": {"r²SCAN": 2.4, "PBEsol": 2.36, "RPBE": 2.25}}, "lowest_route_along_[33-2]": {"hops_in_a_repeat": 7, "repeat_A": {"[1-10]": 1.36, "[33-2]": 4.51}, "highest_hop": 3, "migration_barrier_eV": {"r²SCAN": 3.24, "PBEsol": 3.38, "RPBE": 3.03}}}, {"defect": "Cl as an interstitial, or on a site beside an interstitial Ir atom", "not_calculated": "The learned potential put this defect's forms, and any routes that it found, over 1 eV above another's."}], "result": {"in the perfect crystal": {"carried_in_r²SCAN_by": "Cl in place of Ir, with one Ir vacancy", "activation_energy_eV": {"r²SCAN": 3.19, "PBEsol": 3.47, "RPBE": 2.98}}, "along [1-10]": {"carried_in_r²SCAN_by": "Cl in place of Ir, with one Ir vacancy", "activation_energy_eV": {"r²SCAN": 2.4, "PBEsol": 2.62, "RPBE": 2.25}}, "along [33-2]": {"carried_in_r²SCAN_by": "Cl in place of Ir, with one Ir vacancy", "activation_energy_eV": {"r²SCAN": 3.24, "PBEsol": 3.64, "RPBE": 3.03}}, "segregation_energy_eV_negative_if_bound": {"r²SCAN": -1.03, "PBEsol": -1.13, "RPBE": -1.02}, "easiest_top_over_the_lowest_state_in_the_perfect_crystal_eV": {"r²SCAN": 1.37, "PBEsol": 1.49, "RPBE": 1.24}, "easiest_direction_less_the_perfect_crystal_eV": {"r²SCAN": -0.79, "PBEsol": -0.85, "RPBE": -0.73}, "agreement": "The methods agree on the sign. In r²SCAN, PBEsol and RPBE the activation energy is lower along the boundary. They span 0.12 eV, or 14% of the largest.", "with_the_segregation_energy_counted": {"about": "That difference plus the segregation energy is the change in the activation energy of the flux of Cl, while it's dilute and in equilibrium with the perfect crystal. A strongly bound one soon fills its sites, and then gains less.", "easiest_direction_less_the_perfect_crystal_eV": {"r²SCAN": -1.82, "PBEsol": -1.98, "RPBE": -1.74}, "agreement": "The methods agree on the sign. In r²SCAN, PBEsol and RPBE that flux has a lower activation energy along the boundary. They span 0.24 eV, or 12% of the largest."}, "log10_rates": {"about": "The common logarithm of (kT/h) exp(−E/kT), per second, with that activation energy as E. The prefactor is assumed, and entropies and correlation are left out, so it may be off by a few powers of ten.", "at_100_C": {"easiest direction": {"r²SCAN": -19.5, "PBEsol": -22.5, "RPBE": -17.5, "spread": 5.0}, "perfect crystal": {"r²SCAN": -30.2, "PBEsol": -34.0, "RPBE": -27.4, "spread": 6.6}}, "at_400_C": {"easiest direction": {"r²SCAN": -4.8, "PBEsol": -6.5, "RPBE": -3.7, "spread": 2.8}, "perfect crystal": {"r²SCAN": -10.7, "PBEsol": -12.8, "RPBE": -9.2, "spread": 3.6}}}}, "structures": {"of": "Cl in place of Ir, with one Ir vacancy, at the boundary, relaxed in r²SCAN", "cell_A": [[9.5158, -4.5086, 0.0], [0.0, 9.0173, 0.0], [0.0, 0.0, 25.7641]], "boundary_at_z_A": 12.88, "symbols": "Ir Ir Ir Ir Ir Ir Ir Ir Ir Ir Ir Ir Ir Ir Ir Ir Ir Ir Ir Ir Ir Ir Ir Ir Ir Ir Ir Ir Ir Ir Ir Ir Ir Ir Ir Ir Ir Ir Ir Ir Ir Ir Ir Ir Ir Ir Ir Ir Ir Ir Ir Ir Ir Ir Ir Ir Ir Ir Ir Ir Ir Ir Ir Ir Ir Ir Ir Ir Ir Ir Ir Ir Ir Ir Ir Ir Ir Ir Ir Ir Ir Ir Ir Ir Ir Ir Ir Ir Ir Ir Ir Ir Ir Ir Ir Ir Ir Ir Ir Ir Ir Ir Ir Ir Ir Ir Ir Ir Ir Ir Ir Ir Ir Ir Ir Ir Ir Ir Ir Ir Ir Ir Ir Ir Ir Ir Ir Ir Ir Ir Ir Ir Ir Ir Ir Ir Ir Ir Ir Ir Ir Ir Ir Ir Ir Ir Ir Ir Ir Ir Ir Ir Cl", "lowest_form_A": [[0.68, 2.23, 0.0], [2.04, 0.2, 1.29], [2.04, 0.2, 24.47], [2.04, 6.74, 0.0], [3.4, 4.71, 1.29], [3.4, 4.71, 24.47], [3.4, 2.23, 0.0], [4.76, 0.2, 1.29], [4.76, 0.2, 24.47], [4.76, 6.74, 0.0], [6.12, 4.71, 1.29], [6.12, 4.71, 24.47], [6.12, 2.23, 0.0], [7.48, 0.2, 1.29], [7.48, 0.2, 24.47], [7.48, 6.74, 0.0], [8.84, 4.71, 1.29], [8.84, 4.71, 24.47], [8.84, 2.23, 0.0], [10.2, 0.2, 1.29], [10.2, 0.2, 24.47], [2.04, 2.67, 2.34], [0.68, 0.62, 3.56], [3.39, 3.07, 4.7], [2.04, 1.03, 5.88], [2.04, 3.49, 7.04], [0.68, 1.45, 8.2], [3.38, 3.9, 9.35], [2.04, 1.88, 10.57], [3.42, 2.29, 12.87], [2.04, 4.26, 14.14], [2.04, 1.82, 15.17], [3.39, 3.89, 16.43], [0.68, 1.43, 17.57], [2.04, 3.48, 18.74], [2.04, 1.02, 19.89], [3.4, 3.07, 21.06], [0.68, 0.62, 22.2], [2.04, 2.67, 23.42], [3.4, 7.18, 2.34], [2.04, 5.13, 3.56], [4.76, 7.58, 4.7], [3.4, 5.54, 5.87], [3.39, 8.0, 7.02], [2.04, 5.95, 8.22], [4.75, 8.41, 9.33], [3.5, 6.36, 10.52], [3.4, 8.85, 11.62], [4.81, 6.8, 12.9], [3.39, 8.78, 14.15], [3.4, 6.36, 15.22], [4.76, 8.4, 16.43], [2.04, 5.94, 17.57], [3.4, 7.99, 18.74], [3.4, 5.53, 19.9], [4.76, 7.58, 21.06], [2.04, 5.12, 22.2], [3.4, 7.18, 23.42], [4.76, 2.67, 2.35], [3.4, 0.62, 3.56], [6.11, 3.08, 4.71], [4.76, 1.03, 5.86], [4.76, 3.49, 7.02], [3.4, 1.45, 8.2], [6.12, 3.89, 9.32], [4.74, 1.87, 10.53], [4.79, 4.29, 11.58], [6.12, 2.27, 12.88], [4.74, 4.32, 14.15], [4.75, 1.84, 15.22], [6.11, 3.88, 16.43], [3.4, 1.43, 17.57], [4.75, 3.48, 18.74], [4.76, 1.02, 19.89], [6.12, 3.07, 21.06], [3.4, 0.62, 22.2], [4.76, 2.67, 23.42], [6.12, 7.18, 2.35], [4.76, 5.13, 3.56], [7.48, 7.58, 4.71], [6.12, 5.54, 5.87], [6.11, 8.0, 7.02], [4.76, 5.95, 8.19], [7.48, 8.4, 9.32], [6.14, 6.36, 10.53], [6.11, 8.82, 11.59], [7.48, 6.78, 12.88], [6.12, 8.81, 14.17], [6.12, 6.35, 15.23], [7.48, 8.39, 16.43], [4.76, 5.94, 17.58], [6.12, 7.99, 18.74], [6.11, 5.53, 19.88], [7.48, 7.58, 21.06], [4.76, 5.13, 22.2], [6.12, 7.18, 23.42], [7.48, 2.67, 2.35], [6.12, 0.62, 3.56], [8.84, 3.08, 4.7], [7.48, 1.03, 5.87], [7.48, 3.49, 7.01], [6.11, 1.44, 8.18], [8.85, 3.9, 9.33], [7.45, 1.85, 10.53], [7.48, 4.32, 11.59], [8.79, 2.29, 12.9], [7.48, 4.3, 14.17], [7.48, 1.84, 15.23], [8.84, 3.89, 16.43], [6.12, 1.43, 17.57], [7.47, 3.48, 18.74], [7.48, 1.02, 19.88], [8.84, 3.07, 21.06], [6.12, 0.62, 22.2], [7.48, 2.67, 23.42], [8.84, 7.18, 2.35], [7.48, 5.13, 3.56], [10.2, 7.58, 4.7], [8.84, 5.54, 5.87], [8.84, 8.0, 7.02], [7.48, 5.95, 8.18], [10.22, 8.41, 9.35], [8.86, 6.38, 10.53], [8.8, 8.8, 11.58], [10.18, 6.8, 12.86], [8.86, 8.83, 14.15], [8.84, 6.35, 15.22], [10.21, 8.4, 16.43], [7.48, 5.94, 17.57], [8.85, 7.99, 18.74], [8.84, 5.53, 19.89], [10.2, 7.58, 21.07], [7.48, 5.13, 22.2], [8.84, 7.18, 23.42], [10.2, 2.67, 2.34], [8.84, 0.62, 3.56], [11.56, 3.07, 4.7], [10.2, 1.03, 5.87], [10.2, 3.49, 7.02], [8.84, 1.44, 8.19], [11.56, 3.89, 9.37], [10.09, 1.85, 10.53], [10.2, 4.35, 11.61], [10.21, 4.27, 14.15], [10.2, 1.85, 15.22], [11.56, 3.88, 16.4], [8.83, 1.43, 17.58], [10.2, 3.48, 18.74], [10.2, 1.02, 19.9], [11.56, 3.07, 21.07], [8.84, 0.62, 22.2], [10.2, 2.67, 23.42], [2.04, 5.7, 12.22]], "top_of_the_easiest_route_A": [[0.68, 2.23, 0.0], [2.04, 0.2, 1.29], [2.04, 0.2, 24.47], [2.04, 6.74, 0.0], [3.4, 4.71, 1.29], [3.4, 4.71, 24.47], [3.4, 2.23, 0.0], [4.76, 0.2, 1.29], [4.76, 0.2, 24.47], [4.76, 6.74, 0.0], [6.12, 4.71, 1.29], [6.12, 4.71, 24.47], [6.12, 2.23, 0.0], [7.48, 0.2, 1.29], [7.48, 0.2, 24.47], [7.48, 6.74, 0.0], [8.84, 4.71, 1.29], [8.84, 4.71, 24.47], [8.84, 2.23, 0.0], [10.2, 0.2, 1.29], [10.2, 0.2, 24.47], [2.04, 2.67, 2.35], [0.68, 0.61, 3.56], [3.39, 3.06, 4.7], [2.03, 1.01, 5.87], [2.03, 3.47, 7.05], [0.67, 1.42, 8.18], [3.38, 3.87, 9.37], [2.04, 1.78, 10.51], [3.52, 2.07, 12.86], [3.06, 4.42, 13.88], [2.1, 1.96, 15.16], [3.44, 3.92, 16.41], [0.7, 1.45, 17.56], [2.06, 3.5, 18.72], [2.05, 1.04, 19.9], [3.41, 3.08, 21.07], [0.69, 0.63, 22.2], [2.04, 2.67, 23.42], [3.4, 7.17, 2.35], [2.03, 5.12, 3.56], [4.75, 7.57, 4.7], [3.39, 5.52, 5.88], [3.39, 7.97, 7.02], [2.03, 5.92, 8.23], [4.74, 8.38, 9.33], [3.39, 6.31, 10.54], [3.38, 8.76, 11.59], [4.74, 6.73, 12.89], [3.43, 8.82, 14.19], [3.44, 6.42, 15.32], [4.78, 8.44, 16.45], [2.04, 5.96, 17.56], [3.41, 8.01, 18.75], [3.41, 5.54, 19.89], [4.77, 7.59, 21.07], [2.04, 5.14, 22.2], [3.4, 7.18, 23.42], [4.76, 2.67, 2.34], [3.39, 0.61, 3.56], [6.1, 3.06, 4.71], [4.75, 1.01, 5.86], [4.75, 3.47, 7.03], [3.39, 1.42, 8.19], [6.08, 3.87, 9.36], [4.73, 1.84, 10.55], [4.71, 4.27, 11.73], [6.14, 2.28, 12.9], [4.77, 1.88, 15.22], [6.12, 3.91, 16.42], [3.41, 1.47, 17.58], [4.77, 3.5, 18.74], [4.77, 1.04, 19.9], [6.12, 3.08, 21.06], [3.4, 0.62, 22.21], [4.76, 2.67, 23.42], [6.12, 7.18, 2.35], [4.75, 5.12, 3.56], [7.48, 7.57, 4.71], [6.11, 5.52, 5.87], [6.1, 7.98, 7.02], [4.74, 5.93, 8.21], [7.45, 8.37, 9.33], [6.1, 6.31, 10.56], [6.1, 8.77, 11.6], [7.45, 6.74, 12.9], [6.12, 8.82, 14.17], [6.13, 6.34, 15.23], [7.48, 8.41, 16.44], [4.78, 5.97, 17.56], [6.13, 8.01, 18.75], [6.13, 5.54, 19.89], [7.5, 7.59, 21.05], [4.76, 5.14, 22.2], [6.12, 7.18, 23.42], [7.47, 2.67, 2.35], [6.11, 0.61, 3.56], [8.82, 3.06, 4.7], [7.47, 1.01, 5.87], [7.46, 3.47, 7.02], [6.1, 1.41, 8.19], [8.81, 3.88, 9.33], [7.44, 1.83, 10.54], [7.44, 4.28, 11.62], [8.85, 2.25, 12.89], [7.46, 4.31, 14.19], [7.47, 1.86, 15.22], [8.86, 3.9, 16.43], [6.13, 1.46, 17.58], [7.49, 3.5, 18.74], [7.49, 1.04, 19.9], [8.84, 3.08, 21.05], [6.12, 0.62, 22.2], [7.48, 2.67, 23.42], [8.84, 7.18, 2.34], [7.47, 5.12, 3.56], [10.19, 7.57, 4.7], [8.83, 5.52, 5.87], [8.82, 7.98, 7.02], [7.46, 5.91, 8.2], [10.18, 8.38, 9.31], [8.84, 6.35, 10.53], [8.76, 8.84, 11.59], [10.19, 6.66, 12.89], [8.81, 8.8, 14.19], [8.87, 6.36, 15.23], [10.22, 8.42, 16.41], [7.5, 5.95, 17.57], [8.85, 8.01, 18.74], [8.85, 5.54, 19.89], [10.21, 7.59, 21.06], [7.49, 5.14, 22.21], [8.84, 7.18, 23.42], [10.19, 2.67, 2.35], [8.83, 0.61, 3.56], [11.55, 3.06, 4.7], [10.19, 1.01, 5.88], [10.18, 3.46, 7.02], [8.82, 1.42, 8.2], [11.54, 3.86, 9.33], [10.16, 1.87, 10.5], [10.16, 4.28, 11.6], [11.58, 2.32, 12.92], [10.21, 4.32, 14.18], [10.21, 1.82, 15.22], [11.57, 3.92, 16.43], [8.84, 1.44, 17.56], [10.21, 3.5, 18.74], [10.21, 1.04, 19.89], [11.56, 3.08, 21.07], [8.84, 0.63, 22.21], [10.2, 2.67, 23.42], [1.55, 4.19, 12.19]]}, "run_times": ["search for forms and paths on the learned potential PET-MAD, 16 runs (107 to 154 atoms): 2 to 1,022 s each on 8 vCPUs (AMD EPYC, Intel Xeon).", "search for forms and paths on the learned potential PET-MAD, 2 runs (153 to 155 atoms): 2,560 to 5,350 s each on 16 vCPUs (AMD EPYC).", "r²SCAN relaxations of forms, paths and saddles in the DFT code, 22 runs (153 to 154 atoms): 182 to 2,443 s each on 16 vCPUs (AMD EPYC, Intel Xeon).", "r²SCAN single point, with a search for lower electronic states, in the DFT code, 13 runs (107 to 154 atoms): 40 to 85 s each on one H100.", "PBEsol stresses of the perfect crystal, for its lattice, in the DFT code (1 atoms): 5 s on 16 vCPUs (AMD EPYC).", "PBEsol single point, with a search for lower electronic states, in the DFT code, 6 runs (108 to 154 atoms): 23 to 41 s each on one H100.", "RPBE stresses of the perfect crystal, for its lattice, in the DFT code (1 atoms): 5 s on 16 vCPUs (AMD EPYC).", "RPBE single point, with a search for lower electronic states, in the DFT code, 6 runs (108 to 154 atoms): 20 to 29 s each on one H100.", "r²SCAN single point, with a search for lower electronic states, in the DFT code, 2 runs (108 to 154 atoms): 49 to 67 s each on one H200.", "PBEsol single point, with a search for lower electronic states, in the DFT code (154 atoms): 25 s on one H200.", "RPBE single point, with a search for lower electronic states, in the DFT code (154 atoms): 28 s on one H200.", "r²SCAN relaxations of forms, paths and saddles in the DFT code, 6 runs (107 to 108 atoms): 305 to 2,623 s each on 8 vCPUs (AMD EPYC, Intel Xeon).", "PBEsol single point, with a search for lower electronic states, in the DFT code, 3 runs (107 to 108 atoms): 110 to 126 s each on 16 vCPUs (AMD EPYC).", "RPBE single point, with a search for lower electronic states, in the DFT code, 3 runs (107 to 108 atoms): 113 to 550 s each on 16 vCPUs (AMD EPYC, Intel Xeon)."]}